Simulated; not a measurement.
{"material": "Cmcm TiSi₂(021) on P-3m1 HfS₂(0001)", "family": "metals on semiconductors and insulators", "design": {"substrate": "HfS2", "film": "TiSi2 Cmcm", "fit": 1}, "method": "One abrupt interface between two stoichiometric slabs in vacuum, at 0 K, with the film strained to the substrate. Indices are on the axes of each space group's standard setting. Each crystal was relaxed beforehand in r²SCAN+rVV10 in VASP. The learned potential PET-MAD ranked its faces and endings, and with D3 chose the arrangement, and but for magnetic metals and some other magnets set the film's thinning and inner displacements and each slab's far face, which DFT holds as they are. r²SCAN+rVV10 in our DFT code (PAW, 480 eV, dipole correction) relaxed up to 6 Å on each side of the interface, and the same atoms of each slab alone, for up to three pairs of endings. The values are those of the pair with the highest work of separation less the cost of its two cuts, which is the potential's less what the bare slabs gain in DFT. Band edges are those of the unstrained bulk crystals in HSE06, plus any spin–orbit shift from r²SCAN in VASP, lined up by the atoms' potentials in each slab's middle, and followed to the interface along any field there.", "check_against_measurements": {"summary": "The barriers were compared with published measurements on 249 pairs, whatever face was measured and with a pair's two barriers related by its measured gap, and were 0.45 eV off for electrons and 0.53 for holes (root mean square), with the largest misses on wide gaps. Their differences between two substrates under one metal beat predicting none, though for electrons only narrowly without the gaps of over 5 eV, but those between two metals on one substrate didn't: they were 0.44 eV off against 0.38, though 70% of those measured at 0.2 eV or more had the right sign. The works were compared with those of 62 pairs, mostly from liquid drops on ceramics or glass and then raised by 28% (the median by which the solid metals' calculated surface energies exceed their liquids' measured surface tensions), and were 0.76 J/m² too high on average, most of all on nitrides, SiC and diamond, and their differences were worse than predicting none (1.04 against 0.54 J/m²). The dipole is unchecked. Where two metals' barriers were calculated to differ by 0.65 eV or more, the measured difference was typically a third of that, so a ranking of metals is the calculation's, and may not hold in real contacts. The 25 electron barriers that were calculated at 0.6 eV or less, with 1.5 eV or more for holes, were 0.5 eV too low on average. About a fifth of the library was added after this comparison: most of its magnets, ordered alloys and semimetals, every crystal of over 24 atoms, and those with Pr, Nd or a noble gas. Eleven electron barriers with those metals, seven of them Cr's, were then 0.77 eV off, or 0.43 without Cr on BN, which was 2.2 eV too low. Three more were stopped unfinished.", "properties": {"electron barrier": {"bar": "missed, with an error in a change of substrate of 0.63 eV, against a bar of 0.40 and 1.31 for predicting no change", "least_change_taken_as_resolved": "0.65 eV"}, "hole barrier": {"bar": "missed, with an error in a change of substrate of 0.80 eV, against a bar of 0.40 and 1.71 for predicting no change", "least_change_taken_as_resolved": "0.8 eV"}}, "failed": {"a barrier's change between two metals on one substrate": "an error of 0.44 eV, against a bar of 0.40 and 0.38 for predicting no change", "work of separation": "an error in a change of 1.04 J/m², against a bar of 0.45 and 0.54 for predicting no change"}}, "known_limit": "Against measurements of liquid metals on crystals with a gap, this method's works of separation did worse than predicting no change. They are those of ideal, clean faces, and can be many times the measured ones, above all on diamond, SiC and nitrides.", "warnings": ["Nothing tests how far the two crystals would react in time, or whether this interface could be grown. Other faces, endings or oxygen contents can give very different values."], "caution": "Some of these results are doubtful; see the notes after them.", "substrate": {"formula": "HfS2", "space_group": "P-3m1", "lattice_lengths_A": [3.63, 3.63, 5.885], "face": "(0001)", "cells_in_the_ending": 1, "outer_planes_before_relaxing": "S, Hf at 1.4 Å, S at 2.9 Å", "on_the_relaxed_bare_face": "each element's outermost atom lies at a depth of 0.0 Å for S and 1.4 Å for Hf", "hse06_gap_eV": 1.85, "r2scan_rvv10_gap_without_spin_orbit_coupling_eV": 1.33, "spin_orbit_coupling_included": true, "bare_ionisation_energy_eV": 6.81, "bare_electron_affinity_eV": 4.96}, "film": {"formula": "TiSi2", "space_group": "Cmcm", "lattice_lengths_A": [3.522, 13.501, 3.563], "face": "(021)", "cells_in_the_ending": 1, "outer_planes_before_relaxing": "Si, Si at 0.4 Å, Ti₂ at 1.2 Å, Si at 1.9 Å", "on_the_relaxed_bare_face": "each element's outermost atom lies at a depth of 0.0 Å for Si and 1.0 Å for Ti", "note": "The lattice lengths are the unstrained crystal's, and the bare levels the strained film's.", "bare_work_function_eV": 4.87}, "fit": "3 cells of TiSi₂(021) on 7 of HfS₂(0001), with [100] along [11-20], in 79.9 Å² and 156 atoms; the film is strained by +3.0% and −3.9% in the plane and −0.3% along its normal", "values": {"electron_barrier_eV": 0.27, "hole_barrier_eV": 1.57, "work_of_separation_J_per_m2": 0.33, "shortest_distance_across_A": 2.68, "interface_dipole_eV": -0.37}, "standard_errors": {"electron_barrier_eV": 0.2, "hole_barrier_eV": 0.2, "interface_dipole_eV": 0.2}, "definitions": {"electron_barrier_eV": "The substrate's conduction edge less the Fermi level.", "hole_barrier_eV": "The Fermi level less the substrate's valence edge.", "work_of_separation_J_per_m2": "The energy to part the interface into two relaxed slabs, with the film still strained.", "shortest_distance_across_A": "The shortest distance between an atom of the substrate and one of the film.", "interface_dipole_eV": "How far joining raises the film's levels against the substrate's, from where a common vacuum level puts them.", "standard_errors": "Rough allowances for tied endings, a field in a slab, charge in r²SCAN's bands or a semimetal's gap on the k-mesh. They aren't statistical, and leave out the method's own error."}, "search": ["the learned potential PET-MAD, with D3's dispersion, relaxed 32 placings, and has a work of separation of 0.56 J/m² for this one", "HfS₂ ends, before relaxing and in one cell of its face, in S, Hf at 1.4 Å, S at 2.9 Å", "TiSi₂ ends, before relaxing and in one cell of its face, in Si, Si at 0.4 Å, Ti₂ at 1.2 Å, Si at 1.9 Å"], "other_endings": [], "bonding": "shortest distance across 2.68 Å (Si–S, the film's atom first); contacts within 1.17 times their covalent radii and 0.7 Å of both atoms' shortest: none", "structure": {"cell_A": [[3.63, 0.0, 0.0], [-1.815, 22.005, 0.0], [0.0, 0.0, 48.0]], "symbols": "S Hf S S Hf S S Hf S S Hf S S Hf S S Hf S S Hf S S Hf S S Hf S S Hf S S Hf S S Hf S S Hf S S Hf S S Hf S S Hf S S Hf S S Hf S S Hf S S Hf S S Hf S S Hf S S Hf S S Hf S S Hf S S Hf S S Hf S S Hf S Si Si Ti Ti Si Si Si Si Ti Ti Si Si Si Si Ti Ti Si Si Si Si Ti Ti Si Si Si Si Ti Ti Si Si Si Si Ti Ti Si Si Si Si Ti Ti Si Si Si Si Ti Ti Si Si Si Si Ti Ti Si Si Si Si Ti Ti Si Si Si Si Ti Ti Si Si Si Si Ti Ti Si Si", "substrate_atoms": 84, "positions_from_the_learned_potential_A": [[1.81, 1.04, 6.78], [1.81, 21.99, 8.21], [-0.0, 2.09, 9.65], [1.81, 1.05, 12.66], [0.0, 0.0, 14.09], [-0.0, 2.1, 15.53], [1.81, 1.05, 18.54], [0.0, 0.0, 19.98], [-0.0, 2.1, 21.41], [1.82, 1.07, 24.4], [-1.81, 21.99, 25.81], [0.02, 2.19, 27.24], [-0.0, 4.18, 6.78], [1.81, 3.13, 8.21], [1.81, 5.23, 9.65], [-0.0, 4.19, 12.66], [1.81, 3.14, 14.09], [1.81, 5.24, 15.53], [-0.0, 4.19, 18.54], [1.81, 3.14, 19.98], [1.81, 5.24, 21.41], [0.01, 4.25, 24.34], [1.83, 3.2, 25.72], [1.83, 5.23, 27.33], [1.81, 7.33, 6.78], [-0.01, 6.27, 8.21], [-0.0, 8.38, 9.65], [1.81, 7.33, 12.66], [-0.0, 6.29, 14.09], [-0.0, 8.38, 15.53], [1.81, 7.33, 18.54], [-0.0, 6.29, 19.98], [-0.0, 8.38, 21.41], [1.83, 7.29, 24.38], [0.02, 6.3, 25.84], [0.02, 8.4, 27.26], [-0.0, 10.47, 6.78], [1.81, 9.42, 8.21], [1.81, 11.52, 9.65], [-0.0, 10.48, 12.66], [1.81, 9.43, 14.09], [1.81, 11.53, 15.53], [-0.0, 10.48, 18.54], [1.81, 9.43, 19.98], [1.81, 11.53, 21.41], [0.01, 10.47, 24.35], [1.83, 9.38, 25.73], [1.83, 11.47, 27.23], [1.81, 13.61, 6.78], [-0.01, 12.56, 8.21], [-0.0, 14.66, 9.65], [1.81, 13.62, 12.66], [-0.0, 12.57, 14.09], [-0.0, 14.67, 15.53], [1.81, 13.62, 18.54], [-0.0, 12.57, 19.98], [-0.0, 14.67, 21.41], [1.83, 13.59, 24.38], [0.01, 12.55, 25.77], [0.01, 14.65, 27.29], [-0.0, 16.76, 6.78], [1.81, 15.7, 8.21], [1.81, 17.81, 9.65], [-0.0, 16.77, 12.66], [1.81, 15.72, 14.09], [1.81, 17.81, 15.53], [-0.0, 16.77, 18.54], [1.81, 15.72, 19.98], [1.81, 17.81, 21.41], [0.0, 16.72, 24.33], [1.82, 15.71, 25.77], [1.81, 17.82, 27.16], [1.81, 19.9, 6.78], [-0.01, 18.85, 8.21], [-0.0, 20.95, 9.65], [1.81, 19.91, 12.66], [-0.0, 18.86, 14.09], [-0.0, 20.96, 15.53], [1.81, 19.91, 18.54], [-0.0, 18.86, 19.98], [-0.0, 20.96, 21.41], [1.82, 19.96, 24.31], [-0.0, 18.86, 25.69], [0.01, 20.94, 27.23], [0.05, 13.19, 41.22], [0.05, 16.44, 40.82], [1.87, 11.63, 40.2], [1.86, 14.67, 39.9], [1.87, 17.2, 39.35], [0.05, 12.9, 38.9], [0.05, 15.14, 38.13], [1.87, 10.7, 37.73], [1.87, 13.2, 37.07], [1.86, 16.33, 36.78], [0.05, 11.49, 36.17], [0.05, 14.47, 35.81], [0.05, 16.66, 34.98], [1.87, 12.3, 34.62], [1.86, 14.8, 34.0], [1.87, 17.92, 33.72], [0.05, 13.1, 33.07], [0.05, 16.01, 32.66], [1.87, 10.9, 31.9], [1.87, 13.93, 31.42], [1.87, 16.47, 30.91], [0.05, 12.17, 30.65], [0.05, 14.74, 29.93], [0.06, 17.96, 29.6], [1.87, 20.52, 41.22], [0.05, 1.77, 40.82], [0.05, 18.97, 40.2], [1.86, 0.0, 39.9], [1.87, 2.53, 39.35], [1.87, 20.24, 38.9], [0.05, 0.47, 38.13], [0.05, 18.04, 37.73], [0.05, 20.54, 37.07], [1.86, 1.66, 36.78], [1.87, 18.83, 36.17], [-1.76, 21.8, 35.81], [0.05, 1.99, 34.98], [0.05, 19.64, 34.63], [1.86, 0.13, 34.01], [1.86, 3.24, 33.7], [1.87, 20.43, 33.08], [0.05, 1.34, 32.68], [0.05, 18.25, 31.92], [0.05, 21.28, 31.47], [1.86, 1.79, 30.97], [1.87, 19.52, 30.62], [0.05, 0.1, 30.03], [0.04, 3.02, 29.48], [1.87, 5.85, 41.22], [1.86, 9.11, 40.82], [0.05, 4.3, 40.2], [0.05, 7.34, 39.9], [0.05, 9.87, 39.35], [1.87, 5.57, 38.9], [1.86, 7.8, 38.13], [0.05, 3.37, 37.73], [0.05, 5.87, 37.07], [0.05, 9.0, 36.78], [1.87, 4.16, 36.17], [1.87, 7.13, 35.81], [1.87, 9.33, 34.98], [0.05, 4.96, 34.61], [0.05, 7.44, 33.95], [0.05, 10.57, 33.71], [1.87, 5.72, 33.01], [1.86, 8.67, 32.61], [0.05, 3.57, 31.86], [0.05, 6.52, 31.38], [0.05, 9.11, 30.77], [1.86, 4.73, 30.46], [1.86, 7.32, 29.98], [1.86, 10.69, 29.52]], "relaxed_positions_A": [[1.81, 1.04, 6.78], [1.81, 21.99, 8.21], [-0.0, 2.09, 9.65], [1.81, 1.05, 12.66], [0.0, 0.0, 14.09], [0.0, 2.1, 15.53], [1.81, 1.05, 18.54], [0.0, 0.0, 19.98], [0.0, 2.1, 21.41], [1.82, 1.04, 24.36], [-1.81, 21.99, 25.8], [0.01, 2.14, 27.24], [-0.0, 4.18, 6.78], [1.81, 3.13, 8.21], [1.81, 5.23, 9.65], [0.0, 4.19, 12.66], [1.81, 3.14, 14.09], [1.81, 5.24, 15.53], [0.0, 4.19, 18.54], [1.81, 3.14, 19.98], [1.81, 5.24, 21.41], [0.01, 4.19, 24.32], [1.83, 3.16, 25.73], [1.83, 5.23, 27.23], [1.81, 7.33, 6.78], [-0.01, 6.27, 8.21], [-0.0, 8.38, 9.65], [1.81, 7.33, 12.66], [0.0, 6.29, 14.09], [0.0, 8.38, 15.53], [1.81, 7.33, 18.54], [0.0, 6.29, 19.98], [0.0, 8.38, 21.41], [1.82, 7.28, 24.31], [0.01, 6.27, 25.78], [0.01, 8.38, 27.18], [-0.0, 10.47, 6.78], [1.81, 9.42, 8.21], [1.81, 11.52, 9.65], [0.0, 10.48, 12.66], [1.81, 9.43, 14.09], [1.81, 11.53, 15.53], [0.0, 10.48, 18.54], [1.81, 9.43, 19.98], [1.81, 11.53, 21.41], [0.01, 10.44, 24.26], [1.82, 9.39, 25.68], [1.82, 11.5, 27.1], [1.81, 13.61, 6.78], [-0.01, 12.56, 8.21], [-0.0, 14.66, 9.65], [1.81, 13.62, 12.66], [0.0, 12.57, 14.09], [0.0, 14.67, 15.53], [1.81, 13.62, 18.54], [0.0, 12.57, 19.98], [0.0, 14.67, 21.41], [1.82, 13.59, 24.23], [0.0, 12.56, 25.65], [0.0, 14.66, 27.09], [-0.0, 16.76, 6.78], [1.81, 15.7, 8.21], [1.81, 17.81, 9.65], [0.0, 16.77, 12.66], [1.81, 15.72, 14.09], [1.81, 17.81, 15.53], [0.0, 16.77, 18.54], [1.81, 15.72, 19.98], [1.81, 17.81, 21.41], [0.0, 16.78, 24.22], [1.82, 15.71, 25.64], [1.82, 17.78, 27.09], [1.81, 19.9, 6.78], [-0.01, 18.85, 8.21], [-0.0, 20.95, 9.65], [1.81, 19.91, 12.66], [0.0, 18.86, 14.09], [0.0, 20.96, 15.53], [1.81, 19.91, 18.54], [0.0, 18.86, 19.98], [0.0, 20.96, 21.41], [1.82, 19.96, 24.28], [0.01, 18.87, 25.67], [0.01, 20.91, 27.2], [0.05, 13.18, 41.46], [0.05, 16.44, 41.06], [1.86, 11.62, 40.44], [1.86, 14.66, 40.14], [1.86, 17.19, 39.59], [0.05, 12.89, 39.14], [0.05, 15.13, 38.38], [1.86, 10.7, 37.97], [1.86, 13.2, 37.31], [1.86, 16.32, 37.02], [0.05, 11.48, 36.41], [0.05, 14.46, 36.05], [0.05, 16.65, 35.22], [1.86, 12.31, 34.83], [1.86, 14.82, 34.23], [1.86, 17.93, 33.93], [0.05, 13.13, 33.27], [0.05, 16.01, 32.89], [1.86, 10.92, 32.13], [1.87, 13.95, 31.58], [1.86, 16.49, 31.16], [0.05, 12.19, 30.84], [0.05, 14.71, 30.13], [0.05, 17.9, 29.83], [1.86, 20.52, 41.46], [0.05, 1.77, 41.06], [0.05, 18.96, 40.44], [1.86, -0.01, 40.14], [1.86, 2.52, 39.59], [1.86, 20.23, 39.14], [0.05, 0.46, 38.38], [0.05, 18.03, 37.97], [0.05, 20.53, 37.31], [1.86, 1.65, 37.02], [1.86, 18.82, 36.41], [-1.77, 21.79, 36.05], [0.05, 1.98, 35.22], [0.05, 19.65, 34.83], [1.86, 0.15, 34.23], [1.86, 3.26, 33.91], [1.86, 20.46, 33.26], [0.05, 1.35, 32.88], [0.05, 18.25, 32.13], [0.05, 21.28, 31.58], [1.86, 1.8, 31.15], [1.86, 19.5, 30.81], [0.05, 0.04, 30.14], [0.04, 3.13, 29.73], [1.86, 5.85, 41.46], [1.86, 9.1, 41.06], [0.05, 4.29, 40.44], [0.05, 7.33, 40.14], [0.05, 9.86, 39.59], [1.86, 5.56, 39.14], [1.86, 7.79, 38.38], [0.05, 3.36, 37.97], [0.05, 5.86, 37.31], [0.05, 8.99, 37.02], [1.86, 4.15, 36.41], [1.86, 7.12, 36.05], [1.86, 9.32, 35.22], [0.05, 4.97, 34.81], [0.05, 7.47, 34.19], [0.05, 10.59, 33.93], [1.86, 5.77, 33.22], [1.86, 8.68, 32.86], [0.05, 3.58, 32.06], [0.05, 6.6, 31.52], [0.05, 9.16, 31.09], [1.86, 4.8, 30.69], [1.86, 7.36, 30.1], [1.87, 10.65, 29.81]], "largest_force_eV_per_A": 0.059}, "notes_on_the_results": {"warnings": ["The Fermi level has reached r²SCAN's own conduction band, whose carriers hold it back, so the barriers are less sure. The edges are read just behind the relaxed atoms."]}, "run_times": ["structure search with the learned potential PET-MAD and D3 (156 atoms): 224 s on 16 vCPUs (AMD EPYC).", "r²SCAN+rVV10 potentials and edges of a bulk crystal in our DFT code (3 atoms): 5 s on 16 vCPUs (AMD EPYC).", "HSE06 band edges of a bulk crystal in our DFT code (3 atoms): 8 s on 16 vCPUs (AMD EPYC).", "r²SCAN+rVV10 relaxation of a slab in our DFT code, 3 runs (72 to 156 atoms): 80 to 1,794 s each on 16 vCPUs (AMD EPYC).", "r²SCAN+rVV10 single point of a slab in our DFT code (156 atoms): 376 s on 60 vCPUs (Intel Xeon).", "r²SCAN+rVV10 single point of a slab in our DFT code, 2 runs (72 to 84 atoms): 89 to 140 s each on 16 vCPUs (Intel Xeon)."]}